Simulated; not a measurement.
{"material": "Pm-3m ZrRu(110) on F-43m GaN(110)", "family": "metals on semiconductors and insulators", "design": {"substrate": "GaN F-43m", "film": "ZrRu", "fit": 1}, "method": "One abrupt interface between two stoichiometric slabs in vacuum, at 0 K, with the film strained to the substrate. Indices are on the axes of each space group's standard setting. Each crystal was relaxed beforehand in r²SCAN+rVV10 in VASP. The learned potential PET-MAD ranked its faces and endings, and with D3 chose the arrangement, and but for magnetic metals and some other magnets set the film's thinning and inner displacements and each slab's far face, which DFT holds as they are. r²SCAN+rVV10 in our DFT code (PAW, 480 eV, dipole correction) relaxed up to 6 Å on each side of the interface, and the same atoms of each slab alone, for up to three pairs of endings. The values are those of the pair with the highest work of separation less the cost of its two cuts, which is the potential's less what the bare slabs gain in DFT. Band edges are those of the unstrained bulk crystals in HSE06, plus any spin–orbit shift from r²SCAN in VASP, lined up by the atoms' potentials in each slab's middle, and followed to the interface along any field there.", "check_against_measurements": {"summary": "The barriers were compared with published measurements on 249 pairs, whatever face was measured and with a pair's two barriers related by its measured gap, and were 0.45 eV off for electrons and 0.53 for holes (root mean square), with the largest misses on wide gaps. Their differences between two substrates under one metal beat predicting none, though for electrons only narrowly without the gaps of over 5 eV, but those between two metals on one substrate didn't: they were 0.44 eV off against 0.38, though 70% of those measured at 0.2 eV or more had the right sign. The works were compared with those of 62 pairs, mostly from liquid drops on ceramics or glass and then raised by 28% (the median by which the solid metals' calculated surface energies exceed their liquids' measured surface tensions), and were 0.76 J/m² too high on average, most of all on nitrides, SiC and diamond, and their differences were worse than predicting none (1.04 against 0.54 J/m²). The dipole is unchecked. Where two metals' barriers were calculated to differ by 0.65 eV or more, the measured difference was typically a third of that, so a ranking of metals is the calculation's, and may not hold in real contacts. The 25 electron barriers that were calculated at 0.6 eV or less, with 1.5 eV or more for holes, were 0.5 eV too low on average. About a fifth of the library was added after this comparison: most of its magnets, ordered alloys and semimetals, every crystal of over 24 atoms, and those with Pr, Nd or a noble gas. Eleven electron barriers with those metals, seven of them Cr's, were then 0.77 eV off, or 0.43 without Cr on BN, which was 2.2 eV too low. Three more were stopped unfinished.", "properties": {"electron barrier": {"bar": "missed, with an error in a change of substrate of 0.63 eV, against a bar of 0.40 and 1.31 for predicting no change", "least_change_taken_as_resolved": "0.65 eV"}, "hole barrier": {"bar": "missed, with an error in a change of substrate of 0.80 eV, against a bar of 0.40 and 1.71 for predicting no change", "least_change_taken_as_resolved": "0.8 eV"}}, "failed": {"a barrier's change between two metals on one substrate": "an error of 0.44 eV, against a bar of 0.40 and 0.38 for predicting no change", "work of separation": "an error in a change of 1.04 J/m², against a bar of 0.45 and 0.54 for predicting no change"}}, "known_limit": "Against measurements of liquid metals on crystals with a gap, this method's works of separation did worse than predicting no change. They are those of ideal, clean faces, and can be many times the measured ones, above all on diamond, SiC and nitrides. Our DFT code often warns that a k-mesh, which is shifted off Γ, lacks the crystal's symmetry. For 107 bulk crystals with that warning, the HSE06 gaps were within 0.1 eV of VASP's. Its effect on the slabs is untested.", "warnings": ["Nothing tests how far the two crystals would react in time, or whether this interface could be grown. Other faces, endings or oxygen contents can give very different values."], "caution": "Some of these results are doubtful; see the notes after them.", "substrate": {"formula": "GaN", "space_group": "F-43m", "lattice_lengths_A": [4.497, 4.497, 4.497], "face": "(110)", "cells_in_the_ending": 1, "outer_planes_before_relaxing": "GaN, GaN at 1.6 Å", "on_the_relaxed_bare_face": "each element's outermost atom lies at a depth of 0.0 Å for N and 0.2 Å for Ga", "hse06_gap_eV": 3.0, "r2scan_rvv10_gap_without_spin_orbit_coupling_eV": 2.14, "spin_orbit_coupling_included": true, "bare_ionisation_energy_eV": 6.66, "bare_electron_affinity_eV": 3.66}, "film": {"formula": "ZrRu", "space_group": "Pm-3m", "lattice_lengths_A": [3.254, 3.254, 3.254], "face": "(110)", "cells_in_the_ending": 1, "outer_planes_before_relaxing": "ZrRu, ZrRu at 2.3 Å", "on_the_relaxed_bare_face": "each element's outermost atom lies at a depth of 0.0 Å for Zr and 0.2 Å for Ru", "note": "The lattice lengths are the unstrained crystal's, and the bare levels the strained film's.", "bare_work_function_eV": 4.38}, "fit": "1 cell of ZrRu(110) on 1 of GaN(110), with [001] along [1-10], in 14.3 Å² and 34 atoms; the film is strained by −2.3% and −2.3% in the plane and +2.1% along its normal", "values": {"electron_barrier_eV": 0.08, "hole_barrier_eV": 2.93, "work_of_separation_J_per_m2": 3.63, "shortest_distance_across_A": 2.34, "interface_dipole_eV": 0.64}, "standard_errors": {"electron_barrier_eV": 0.2, "hole_barrier_eV": 0.2, "interface_dipole_eV": 0.2}, "definitions": {"electron_barrier_eV": "The substrate's conduction edge less the Fermi level.", "hole_barrier_eV": "The Fermi level less the substrate's valence edge.", "work_of_separation_J_per_m2": "The energy to part the interface into two relaxed slabs, with the film still strained.", "shortest_distance_across_A": "The shortest distance between an atom of the substrate and one of the film.", "interface_dipole_eV": "How far joining raises the film's levels against the substrate's, from where a common vacuum level puts them.", "standard_errors": "Rough allowances for tied endings, a field in a slab, charge in r²SCAN's bands or a semimetal's gap on the k-mesh. They aren't statistical, and leave out the method's own error."}, "search": ["the learned potential PET-MAD, with D3's dispersion, relaxed 32 placings, and has a work of separation of 4.00 J/m² for this one", "GaN ends, before relaxing and in one cell of its face, in GaN, GaN at 1.6 Å", "ZrRu ends, before relaxing and in one cell of its face, in ZrRu, ZrRu at 2.3 Å"], "other_endings": [], "bonding": "shortest distance across 2.34 Å (Ru–N, the film's atom first); contacts within 1.17 times their covalent radii and 0.7 Å of both atoms' shortest: Ru–N 7.0 per nm² at 2.34 Å, Zr–N 14.0 per nm² at 2.46 Å, Ru–Ga 14.0 per nm² at 2.57 Å, Zr–Ga 14.0 per nm² at 2.86 Å", "structure": {"cell_A": [[3.18, 0.0, 0.0], [0.0, 4.497, 0.0], [0.0, 0.0, 43.2]], "symbols": "Ga N Ga N Ga N Ga N Ga N Ga N Ga N Ga N Ga N Ga N Ga N Ga N Zr Ru Zr Ru Zr Ru Zr Ru Zr Ru", "substrate_atoms": 24, "positions_from_the_learned_potential_A": [[1.59, 2.47, 7.43], [0.0, 3.36, 7.21], [0.0, 0.02, 8.76], [1.59, 1.12, 8.8], [1.59, 2.26, 10.42], [0.0, 3.38, 10.39], [0.0, 0.0, 11.98], [1.59, 1.12, 11.98], [1.59, 2.25, 13.57], [0.0, 3.37, 13.57], [3.18, 0.0, 15.16], [1.59, 1.12, 15.16], [1.59, 2.25, 16.75], [3.18, 3.37, 16.75], [0.0, 0.0, 18.34], [1.59, 1.12, 18.34], [1.59, 2.25, 19.91], [3.18, 3.37, 19.93], [3.18, 0.01, 21.47], [1.59, 1.12, 21.53], [1.59, 2.25, 23.1], [3.18, 3.36, 23.06], [3.17, 4.42, 24.64], [1.58, 1.23, 24.8], [0.0, 2.19, 35.99], [1.59, 4.43, 35.71], [3.18, 4.44, 33.6], [1.58, 2.19, 33.58], [3.17, 2.19, 31.22], [1.58, 4.44, 31.22], [3.17, 4.42, 28.89], [1.58, 2.17, 28.83], [3.17, 2.15, 26.4], [1.58, 4.36, 26.66]], "relaxed_positions_A": [[1.59, 2.47, 7.43], [0.0, 3.36, 7.21], [0.0, 0.02, 8.76], [1.59, 1.12, 8.8], [1.59, 2.26, 10.42], [0.0, 3.38, 10.39], [0.0, 0.0, 11.98], [1.59, 1.12, 11.98], [1.59, 2.25, 13.57], [0.0, 3.37, 13.57], [3.18, 0.0, 15.16], [1.59, 1.12, 15.16], [1.59, 2.25, 16.75], [3.18, 3.37, 16.75], [0.0, 0.0, 18.34], [1.59, 1.12, 18.34], [1.59, 2.25, 19.93], [3.18, 3.37, 19.92], [3.18, 0.0, 21.49], [1.59, 1.12, 21.53], [1.59, 2.24, 23.13], [3.18, 3.35, 23.06], [3.18, 4.39, 24.67], [1.59, 1.23, 24.8], [0.0, 2.2, 36.0], [1.59, 4.44, 35.72], [3.18, 4.44, 33.62], [1.59, 2.19, 33.59], [3.18, 2.2, 31.23], [1.59, 4.44, 31.23], [3.18, 4.44, 28.92], [1.59, 2.18, 28.87], [3.18, 2.15, 26.44], [1.59, 4.34, 26.68]], "largest_force_eV_per_A": 0.05}, "notes_on_the_results": {"warnings": ["The Fermi level has reached r²SCAN's own conduction band, whose carriers hold it back, so the barriers are less sure. The edges are read just behind the relaxed atoms."]}, "run_times": ["structure search with the learned potential PET-MAD and D3 (34 atoms): 118 s on 16 vCPUs (AMD EPYC).", "r²SCAN+rVV10 potentials and edges of a bulk crystal in our DFT code (2 atoms): 6 s on 16 vCPUs (AMD EPYC).", "HSE06 band edges of a bulk crystal in our DFT code (2 atoms): 4 s on 16 vCPUs (AMD EPYC).", "r²SCAN+rVV10 relaxation of a slab in our DFT code, 3 runs (10 to 34 atoms): 30 to 79 s each on 16 vCPUs (AMD EPYC).", "r²SCAN+rVV10 single point of a slab in our DFT code, 3 runs (10 to 34 atoms): 17 to 45 s each on 16 vCPUs (AMD EPYC)."]}